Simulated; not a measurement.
{"series": "Os in silicides, on a non-metal's site", "what_changes": "the host", "about": "These values are gathered from the members' own records, and the series may have further members that aren't given here. A pair of members is compared in the methods that have both. The methods disagree on it if two put it in opposite orders, each by more than any stated margin, and it's otherwise too close to tell if one is within that margin. Signs are counted likewise. A percentage is null where the mean size is within the margin. Agreement between methods doesn't show that they're right.", "quantities": [{"quantity": "the solution energy from the guest's element, with the replaced atom going to its own pure element, in eV", "methods_and_checks": [{"for": ["C49 TiSi₂ (Si site)", "TiSi (Si site)", "TiSi₂ (Si site)", "Ti₅Si₃ (Si site)", "CoSi₂ (Si site)", "NiSi (Si site)", "NiSi₂ (Si site)", "Ni₂Si (Si site)", "Ni₃Si (Si site)", "ZrSi₂ (Si site)", "NbSi₂ (Si site)", "MoSi₂ (Si site)", "Mo₃Si (Si site)", "CsCl-type RuSi (Si site)", "RhSi (Si site)", "Pd₂Si (Si site)", "TaSi₂ (Si site)", "WSi₂ (Si site)", "IrSi (Si site)"], "about": "Calculated in the DFT code at 0 K, at r²SCAN's structures, which began from a learned potential's search. The other methods are single points. These solution energies haven't been checked against measurements."}, {"for": ["VSi₂ (Si site)", "CoSi (Si site)"], "about": "The other methods are single points. These solution energies haven't been checked against measurements."}], "members": [{"member": "C49 TiSi₂ (Si site)", "r²SCAN": 0.51, "PBEsol": 0.76, "RPBE": 0.45, "optB86b-vdW": 0.62}, {"member": "TiSi (Si site)", "r²SCAN": 1.71, "PBEsol": 2.03, "RPBE": 1.63, "optB86b-vdW": 1.76}, {"member": "TiSi₂ (Si site)", "r²SCAN": 1.5, "PBEsol": 1.81, "RPBE": 1.48, "optB86b-vdW": 1.57}, {"member": "Ti₅Si₃ (Si site)", "r²SCAN": 1.81, "PBEsol": 2.03, "RPBE": 1.72, "optB86b-vdW": 1.77}, {"member": "VSi₂ (Si site)"}, {"member": "CoSi (Si site)"}, {"member": "CoSi₂ (Si site)", "r²SCAN": 0.93, "PBEsol": 1.24, "RPBE": 0.93, "optB86b-vdW": 1.03}, {"member": "NiSi (Si site)", "r²SCAN": 3.15, "PBEsol": 3.32, "RPBE": 2.96, "optB86b-vdW": 3.09}, {"member": "NiSi₂ (Si site)", "r²SCAN": 0.34, "PBEsol": 0.75, "RPBE": 0.8, "optB86b-vdW": 0.71}, {"member": "Ni₂Si (Si site)", "r²SCAN": 3.56, "PBEsol": 3.72, "RPBE": 3.31, "optB86b-vdW": 3.4}, {"member": "Ni₃Si (Si site)", "r²SCAN": 3.14, "PBEsol": 3.38, "RPBE": 2.99, "optB86b-vdW": 3.06}, {"member": "ZrSi₂ (Si site)", "r²SCAN": 1.27, "PBEsol": 1.52, "RPBE": 1.22, "optB86b-vdW": 1.33}, {"member": "NbSi₂ (Si site)", "r²SCAN": 2.34, "PBEsol": 2.48, "RPBE": 2.17, "optB86b-vdW": 2.24}, {"member": "MoSi₂ (Si site)", "note": "Its own record lists a doubt.", "r²SCAN": 4.11, "PBEsol": 4.19, "RPBE": 3.77, "optB86b-vdW": 3.85}, {"member": "Mo₃Si (Si site)", "r²SCAN": 1.87, "PBEsol": 2.01, "RPBE": 1.69, "optB86b-vdW": 1.74}, {"member": "CsCl-type RuSi (Si site)", "note": "Its own record lists a doubt.", "r²SCAN": 3.95, "PBEsol": 4.26, "RPBE": 3.86, "optB86b-vdW": 3.97}, {"member": "RhSi (Si site)", "r²SCAN": 4.46, "PBEsol": 4.67, "RPBE": 4.19, "optB86b-vdW": 4.28}, {"member": "Pd₂Si (Si site)", "r²SCAN": 4.17, "PBEsol": 4.77, "RPBE": 3.93, "optB86b-vdW": 4.31}, {"member": "TaSi₂ (Si site)", "r²SCAN": 1.99, "PBEsol": 2.12, "RPBE": 1.79, "optB86b-vdW": 1.89}, {"member": "WSi₂ (Si site)", "note": "Its own record lists a doubt.", "r²SCAN": 3.82, "PBEsol": 3.87, "RPBE": 3.43, "optB86b-vdW": 3.55}, {"member": "IrSi (Si site)", "r²SCAN": 3.92, "PBEsol": 4.17, "RPBE": 3.59, "optB86b-vdW": 3.65}]}]}